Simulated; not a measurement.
{"material": "F-43m CdTe(110) on P4₂/mnm CoF₂(100)", "family": "junctions of semiconductors and insulators", "design": {"substrate": "CoF2", "film": "CdTe", "fit": 1}, "method": "One abrupt interface between two stoichiometric slabs in vacuum, at 0 K, with the film strained to the substrate. Indices are on the axes of each space group's standard setting. Each crystal was relaxed beforehand in r²SCAN+rVV10 in VASP. The learned potential PET-MAD ranked its faces and endings, and with D3 chose the arrangement, and but for magnetic metals and some other magnets set the film's thinning and inner displacements and each slab's far face, which DFT holds as they are. r²SCAN+rVV10 in our DFT code (PAW, 480 eV, dipole correction) relaxed up to 6 Å on each side of the interface, and the same atoms of each slab alone, for up to three pairs of endings. The values are those of the pair with the highest work of separation less the cost of its two cuts, which is the potential's less what the bare slabs gain in DFT. Band edges are those of the unstrained bulk crystals in HSE06, plus any spin–orbit shift from r²SCAN in VASP, lined up by the atoms' potentials in each slab's middle, and followed to the interface along any field there.", "check_against_measurements": {"summary": "The valence offsets were compared with published measurements on 103 pairs, whatever face was measured, and the conduction offsets on 40, many of them derived from measured gaps. They were 0.91 and 0.93 eV off (root mean square). Half of the valence offsets were within 0.38 eV, but 19 missed by over 1 eV, and the worst by 3.9 eV. Sorted afterwards, those with a face that is said to be made neutral by a partly filled plane, or with a warning of a field, did no better than predicting no change, and those with a gap of over 6 eV were about 1.2 eV off. The work and the dipole are unchecked. About a fifth of the library was added after this comparison: most of its magnets, ordered alloys and semimetals, every crystal of over 24 atoms, and those with Pr, Nd or a noble gas.", "properties": {"valence offset": {"bar": "missed, with a mean error in a change of 0.92 eV, against a bar of 0.35 and 1.76 for predicting no change", "least_change_taken_as_resolved": "0.95 eV"}, "conduction offset": {"bar": "missed, with a mean error in a change of 0.70 eV, against a bar of 0.35 and 1.42 for predicting no change", "least_change_taken_as_resolved": "0.95 eV"}}}, "known_limit": "Our DFT code often warns that a k-mesh, which is shifted off Γ, lacks the crystal's symmetry. For 107 bulk crystals with that warning, the HSE06 gaps were within 0.1 eV of VASP's. Its effect on the slabs is untested.", "warnings": ["HSE06 can miss a magnet's gap by over 1 eV. It makes those of iron(III)'s and chromium(III)'s oxides too wide, and those of manganese(II)'s compounds too narrow.", "Nothing tests how far the two crystals would react in time, or whether this interface could be grown. Other faces, endings or oxygen contents can give very different values."], "caution": "Some of these results are doubtful; see the notes after them.", "substrate": {"formula": "CoF2", "space_group": "P4_2/mnm", "lattice_lengths_A": [4.632, 4.632, 3.179], "face": "(100)", "cells_in_the_ending": 1, "outer_planes_before_relaxing": "F, Co at 0.9 Å, F at 1.8 Å, F at 2.3 Å", "on_the_relaxed_bare_face": "each element's outermost atom lies at a depth of 0.0 Å for F and 1.0 Å for Co", "space_group_note": "The group is that without the spins. The cell was relaxed in a magnetic order of lower symmetry.", "hse06_gap_eV": 4.97, "r2scan_rvv10_gap_without_spin_orbit_coupling_eV": 1.71, "spin_orbit_coupling_included": false, "bare_ionisation_energy_eV": 8.06, "bare_electron_affinity_eV": 3.1}, "film": {"formula": "CdTe", "space_group": "F-43m", "lattice_lengths_A": [6.527, 6.527, 6.527], "face": "(110)", "cells_in_the_ending": 1, "outer_planes_before_relaxing": "CdTe, CdTe at 2.3 Å", "on_the_relaxed_bare_face": "each element's outermost atom lies at a depth of 0.0 Å for Te and 0.8 Å for Cd", "note": "The lattice lengths are the unstrained crystal's, and the bare levels the strained film's.", "hse06_gap_eV": 1.29, "r2scan_rvv10_gap_without_spin_orbit_coupling_eV": 1.17, "spin_orbit_coupling_included": true, "bare_ionisation_energy_eV": 5.42, "bare_electron_affinity_eV": 4.13}, "fit": "1 cell of CdTe(110) on 2 of CoF₂(100), with [1-10] along [010], in 29.4 Å² and 68 atoms; the film is strained by +0.4% and −2.6% in the plane and +1.5% along its normal", "values": {"valence_offset_eV": 1.95, "conduction_offset_eV": -1.72, "work_of_separation_J_per_m2": 0.53, "shortest_distance_across_A": 2.34, "interface_dipole_eV": -0.69, "alignment": "straddling (type I), with the lower conduction edge in CdTe and the higher valence edge in CdTe"}, "standard_errors": {}, "definitions": {"valence_offset_eV": "The film's valence edge less the substrate's.", "conduction_offset_eV": "The film's conduction edge less the substrate's.", "work_of_separation_J_per_m2": "The energy to part the interface into two relaxed slabs, with the film still strained.", "shortest_distance_across_A": "The shortest distance between an atom of the substrate and one of the film.", "interface_dipole_eV": "How far joining raises the film's levels against the substrate's, from where a common vacuum level puts them."}, "search": ["the learned potential PET-MAD, with D3's dispersion, relaxed 32 placings, and has a work of separation of 0.52 J/m² for this one", "CoF₂ ends, before relaxing and in one cell of its face, in F, Co at 0.9 Å, F at 1.8 Å, F at 2.3 Å", "CdTe ends, before relaxing and in one cell of its face, in CdTe, CdTe at 2.3 Å", "the potential has no spin, and was given Zn in place of Co"], "other_endings": [], "bonding": "shortest distance across 2.34 Å (Cd–F, the film's atom first); contacts within 1.17 times their covalent radii and 0.7 Å of both atoms' shortest: Cd–F 3.4 per nm² at 2.34 Å, Te–Co 3.4 per nm² at 2.85 Å", "magnetism": ["bulk CoF₂ is antiferromagnetic, with 2.7 µB on Co, which came lowest from 7 collinear starts in VASP's r²SCAN before it was relaxed; longer and non-collinear orders weren't tried, and the real crystal's may differ", "in our DFT code's spheres, which differ from VASP's, its magnetic atoms nearest the interface have 2.5 to 2.6 µB on Co, against 2.5 µB on Co at the bare face; inside the slab they have 2.6 µB on Co", "CoF₂'s cells are counted as magnetic ones, and its slab's moments needn't cancel", "with spins started as in the bulk, the joined cell has 0.0 µB, and its parts 0.0"], "moments_of_the_structures_atoms_bohr_magnetons": [-0.09, -2.53, -0.01, 0.02, 2.58, 0.02, -0.02, -2.58, -0.02, 0.02, 2.58, 0.02, -0.02, -2.58, -0.02, 0.02, 2.58, 0.02, -0.02, -2.59, -0.02, 0.02, 2.52, 0.07, -0.09, -2.53, -0.01, 0.02, 2.58, 0.02, -0.02, -2.58, -0.02, 0.02, 2.58, 0.02, -0.02, -2.58, -0.02, 0.02, 2.58, 0.02, -0.02, -2.58, -0.02, 0.02, 2.55, 0.09, 0.0, 0.0, 0.0, 0.0, 0.0, 0.0, 0.0, 0.0, 0.0, 0.0, 0.0, 0.0, 0.0, 0.0, 0.0, 0.0, 0.01, 0.0, 0.0, 0.02], "structure": {"cell_A": [[0.0, 4.632, 0.0], [-6.358, 0.0, 0.0], [0.0, 0.0, 56.0]], "symbols": "F Co F F Co F F Co F F Co F F Co F F Co F F Co F F Co F F Co F F Co F F Co F F Co F F Co F F Co F F Co F F Co F Cd Te Cd Te Cd Te Cd Te Cd Te Cd Te Cd Te Cd Te Cd Te Cd Te", "substrate_atoms": 48, "positions_from_the_learned_potential_A": [[-3.18, 1.7, 7.33], [-1.59, 2.27, 8.29], [-3.18, 3.33, 9.16], [-1.59, 0.96, 9.78], [-3.18, 0.0, 10.66], [-1.59, 3.7, 11.56], [-3.18, 1.39, 12.1], [-1.59, 2.32, 13.0], [-3.18, 3.23, 13.91], [-1.59, 0.91, 14.41], [-3.18, 4.63, 15.32], [-1.59, 3.72, 16.23], [-3.18, 1.41, 16.72], [-1.59, 2.32, 17.63], [-3.18, 3.23, 18.55], [-1.59, 0.91, 19.04], [-3.18, 0.0, 19.95], [-1.58, 3.7, 20.86], [-3.18, 1.34, 21.45], [-1.58, 2.31, 22.29], [-3.16, 3.28, 23.1], [-1.59, 1.03, 23.88], [-3.2, 4.61, 24.52], [-1.72, 3.8, 25.56], [-0.0, 1.7, 7.33], [-4.77, 2.27, 8.29], [-0.0, 3.33, 9.16], [-4.77, 0.96, 9.78], [-0.0, 0.0, 10.66], [-4.77, 3.7, 11.56], [-6.36, 1.39, 12.1], [-4.77, 2.32, 13.0], [0.0, 3.23, 13.91], [-4.77, 0.91, 14.41], [0.0, 4.63, 15.32], [-4.77, 3.72, 16.23], [0.0, 1.41, 16.72], [-4.77, 2.32, 17.63], [0.0, 3.23, 18.55], [-4.77, 0.91, 19.04], [0.0, 0.0, 19.95], [-4.78, 3.71, 20.86], [-0.0, 1.37, 21.44], [-4.78, 2.34, 22.28], [-0.02, 3.31, 23.23], [-4.76, 1.06, 23.82], [-6.33, 0.0, 24.73], [-4.68, 3.8, 25.49], [-4.28, 1.3, 47.86], [-2.99, 3.62, 48.67], [-1.65, 3.62, 46.21], [-0.03, 1.3, 46.06], [-4.75, 1.28, 43.78], [-3.14, 3.6, 43.77], [-1.57, 3.6, 41.43], [-6.32, 1.28, 41.43], [-4.75, 1.28, 39.09], [-3.14, 3.6, 39.09], [-1.57, 3.6, 36.75], [-6.32, 1.28, 36.75], [-4.75, 1.28, 34.4], [-3.14, 3.6, 34.4], [-1.57, 3.6, 32.06], [-6.32, 1.28, 32.06], [-4.8, 1.24, 29.64], [-3.21, 3.57, 29.8], [-1.28, 3.69, 27.82], [-6.23, 1.38, 27.28]], "relaxed_positions_A": [[-3.18, 1.7, 7.33], [-1.59, 2.27, 8.29], [-3.18, 3.33, 9.16], [-1.59, 0.96, 9.78], [-3.18, 0.0, 10.66], [-1.59, 3.7, 11.56], [-3.18, 1.39, 12.1], [-1.59, 2.32, 13.0], [-3.18, 3.23, 13.91], [-1.59, 0.91, 14.41], [-3.18, 4.63, 15.32], [-1.59, 3.72, 16.23], [-3.18, 1.41, 16.72], [-1.59, 2.32, 17.63], [-3.18, 3.23, 18.55], [-1.59, 0.91, 19.04], [-3.18, 0.0, 19.95], [-1.58, 3.7, 20.84], [-3.18, 1.36, 21.42], [-1.58, 2.32, 22.3], [-3.17, 3.3, 23.08], [-1.59, 1.02, 23.85], [-3.21, 4.61, 24.56], [-1.7, 3.78, 25.51], [-0.0, 1.7, 7.33], [-4.77, 2.27, 8.29], [-0.0, 3.33, 9.16], [-4.77, 0.96, 9.78], [-0.0, 0.0, 10.66], [-4.77, 3.7, 11.56], [-6.36, 1.39, 12.1], [-4.77, 2.32, 13.0], [0.0, 3.23, 13.91], [-4.77, 0.91, 14.41], [0.0, 4.63, 15.32], [-4.77, 3.72, 16.23], [0.0, 1.41, 16.72], [-4.77, 2.32, 17.63], [0.0, 3.23, 18.55], [-4.77, 0.91, 19.04], [0.0, 0.0, 19.95], [-4.77, 3.7, 20.84], [-0.0, 1.38, 21.42], [-4.78, 2.34, 22.29], [-0.01, 3.32, 23.19], [-4.77, 1.04, 23.79], [-6.34, 0.02, 24.73], [-4.7, 3.77, 25.45], [-4.28, 1.3, 47.85], [-2.99, 3.61, 48.66], [-1.66, 3.61, 46.2], [-0.03, 1.3, 46.05], [-4.76, 1.28, 43.76], [-3.15, 3.59, 43.76], [-1.58, 3.59, 41.42], [-6.33, 1.28, 41.42], [-4.76, 1.28, 39.08], [-3.15, 3.59, 39.08], [-1.58, 3.59, 36.74], [-6.33, 1.28, 36.74], [-4.76, 1.28, 34.39], [-3.15, 3.59, 34.39], [-1.58, 3.59, 32.05], [-6.33, 1.28, 32.05], [-4.8, 1.23, 29.66], [-3.21, 3.56, 29.77], [-1.27, 3.67, 27.81], [-6.21, 1.36, 27.24]], "largest_force_eV_per_A": 0.073}, "notes_on_the_results": {"warnings": ["CoF₂'s d shells can be filled in several ways of nearly equal energy, and no lower one was sought, in the bulk or in a slab. Its gap and the work are less sure for that."]}, "run_times": ["structure search with the learned potential PET-MAD and D3 (68 atoms): 160 s on 16 vCPUs (AMD EPYC).", "r²SCAN+rVV10 potentials and edges of a bulk crystal in our DFT code, 2 runs (2 to 6 atoms): 4 to 6 s each on 16 vCPUs (AMD EPYC).", "HSE06 band edges of a bulk crystal in our DFT code, 2 runs (2 to 6 atoms): 8 to 9 s each on 16 vCPUs (AMD EPYC).", "r²SCAN+rVV10 relaxation of a slab in our DFT code, 3 runs (20 to 68 atoms): 44 to 824 s each on 16 vCPUs (AMD EPYC, Intel Xeon).", "r²SCAN+rVV10 single point of a slab in our DFT code, 3 runs (20 to 68 atoms): 24 to 420 s each on 16 vCPUs (AMD EPYC, Intel Xeon)."]}